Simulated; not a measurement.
{"series": "Selective deposition: MoO₂(acac)₂ [bis(acetylacetonato)dioxomolybdenum] on a layer of aniline on each surface", "what_changes": "the surface", "about": "These values are gathered from the members' own records, and the series may have further members that aren't given here. A pair of members is compared in the methods that have both. The methods disagree on it if two put it in opposite orders, each by more than any stated margin, and it's otherwise too close to tell if one is within that margin. Signs are counted likewise. A percentage is null where the mean size is within the margin. Agreement between methods doesn't show that they're right.", "quantities": [{"quantity": "the whole precursor's adsorption energy on the full layer, in eV", "methods_and_checks": ["Plane-wave PAW DFT on slabs in the DFT code. Learned potentials proposed the structures, r²SCAN+rVV10 converged them, and any other method is a single point on those. Energies have no zero-point terms. Each member has the fastest of its searched reactions, by transition-state theory at 250 °C and 10 Pa, so the sort can change along the series. A product can fall back until its by-product leaves, or until a further step uses it up, which is assumed to take a second. An H atom that splits off an arriving molecule on a metal is assumed not to return. The layer is one packing in a small periodic cell, on an ideal slab, and a missing molecule repeats in every cell. A real layer has a range of gaps, and boundaries and dirt, and can spread aside to make room. A co-reactant can also change it, as by hydrolysing a silane's remaining ligands. So these numbers don't say whether a real film grows. No barrier in a layer has been checked against a measurement. Forty cases on layers were searched again, from another seed and with twice the effort. In r²SCAN+rVV10, 76 bound states moved by 0.06 eV on average (5% of the binding), and three were lower by 0.2 to 0.9 eV. 126 reactions' tops moved by 0.15 eV (13% of their mean distance from the gas's level): 12 were lower by 0.2 to 1.3 eV, and 14 higher by 0.2 to 1.0. So the fastest rate at 250 °C moved over a hundredfold on 17 of 75 faces. Both searches share their potentials and their rules for sites, and can miss the same path. These are calculated steps on ideal slabs, and no forecast of whether or where a film grows, even where the methods agree. A rule that we built on such steps called 22 of 50 published cases of selective deposition rightly (44%), where always saying “no selectivity” gets 25."], "members": [{"member": "amorphous Al₂O₃ with 7.2 OH per nm²", "r²SCAN+rVV10": -0.83, "rev-vdW-DF2": -0.74, "optB88-vdW": -1.07, "HSE06-D3(BJ)": -0.91}, {"member": "bare Mo(110)", "r²SCAN+rVV10": -1.18, "rev-vdW-DF2": -1.03, "optB88-vdW": -1.34}, {"member": "bare TiN(100)", "r²SCAN+rVV10": -0.68, "rev-vdW-DF2": -0.58, "optB88-vdW": -0.86}, {"member": "bare W(110)", "r²SCAN+rVV10": -3.11, "rev-vdW-DF2": -2.28, "optB88-vdW": -2.66}], "agreement": {"margin": 0.1, "all methods": {"on_each_member's_sign": {"agree": 4, "disagree": 0}, "on_each_pair's_order": {"agree": 6, "disagree": 0}}, "rev-vdW-DF2 against r²SCAN+rVV10": {"on_each_member's_sign": {"agree": 4, "disagree": 0}, "on_each_pair's_order": {"agree": 6, "disagree": 0}, "mean_difference": 0.292, "mean_absolute_difference_as_percent_of_the_mean_size": 20.2, "mean_absolute_difference_in_changes_between_members_as_percent_of_their_mean_size": 29.7}, "optB88-vdW against r²SCAN+rVV10": {"on_each_member's_sign": {"agree": 4, "disagree": 0}, "on_each_pair's_order": {"agree": 6, "disagree": 0}, "mean_difference": -0.0325, "mean_absolute_difference_as_percent_of_the_mean_size": 17.8, "mean_absolute_difference_in_changes_between_members_as_percent_of_their_mean_size": 27.4}}}, {"quantity": "the energy of the fastest reaction's top on the full layer, from the reactants, in eV", "methods_and_checks": ["Plane-wave PAW DFT on slabs in the DFT code. Learned potentials proposed the structures, r²SCAN+rVV10 converged them, and any other method is a single point on those. Energies have no zero-point terms. Each member has the fastest of its searched reactions, by transition-state theory at 250 °C and 10 Pa, so the sort can change along the series. A product can fall back until its by-product leaves, or until a further step uses it up, which is assumed to take a second. An H atom that splits off an arriving molecule on a metal is assumed not to return. The layer is one packing in a small periodic cell, on an ideal slab, and a missing molecule repeats in every cell. A real layer has a range of gaps, and boundaries and dirt, and can spread aside to make room. A co-reactant can also change it, as by hydrolysing a silane's remaining ligands. So these numbers don't say whether a real film grows. No barrier in a layer has been checked against a measurement. Forty cases on layers were searched again, from another seed and with twice the effort. In r²SCAN+rVV10, 76 bound states moved by 0.06 eV on average (5% of the binding), and three were lower by 0.2 to 0.9 eV. 126 reactions' tops moved by 0.15 eV (13% of their mean distance from the gas's level): 12 were lower by 0.2 to 1.3 eV, and 14 higher by 0.2 to 1.0. So the fastest rate at 250 °C moved over a hundredfold on 17 of 75 faces. Both searches share their potentials and their rules for sites, and can miss the same path. These are calculated steps on ideal slabs, and no forecast of whether or where a film grows, even where the methods agree. A rule that we built on such steps called 22 of 50 published cases of selective deposition rightly (44%), where always saying “no selectivity” gets 25."], "members": [{"member": "amorphous Al₂O₃ with 7.2 OH per nm²", "note": "[C₆H₅N]H* + MoO₂(acac)₂ → [C₆H₅N]MoO₂(acac)* + Hacac, where the inhibitor's group is in square brackets. Its top is a constrained structure, and no saddle.", "r²SCAN+rVV10": 3.9, "rev-vdW-DF2": 4.1, "optB88-vdW": 3.7, "HSE06-D3(BJ)": 3.89}, {"member": "bare Mo(110)", "note": "MoO₂(acac)₂ → MoO(acac)₂* + O*. Its top is a constrained structure, and no saddle.", "r²SCAN+rVV10": -0.28, "rev-vdW-DF2": 0.07, "optB88-vdW": -0.25}, {"member": "bare TiN(100)", "note": "MoO₂(acac)₂ → C₁₀H₁₃MoO₆* + H*, by C–H scission, on the face's metal atoms. Its top is a constrained structure, and no saddle. The single point of the reaction's top lies 0.10 eV below the run that made its structure, so the two are probably in different electronic states.", "r²SCAN+rVV10": 2.94, "rev-vdW-DF2": 3.15, "optB88-vdW": 2.68}, {"member": "bare W(110)", "note": "MoO₂(acac)₂ → MoO(acac)₂* + O*. Its top is a constrained structure, and no saddle.", "rev-vdW-DF2": -1.73, "optB88-vdW": -2.13}]}, {"quantity": "the whole precursor's adsorption energy on the layer with one molecule missing, in eV", "methods_and_checks": ["Plane-wave PAW DFT on slabs in the DFT code. Learned potentials proposed the structures, r²SCAN+rVV10 converged them, and any other method is a single point on those. Energies have no zero-point terms. Each member has the fastest of its searched reactions, by transition-state theory at 250 °C and 10 Pa, so the sort can change along the series. A product can fall back until its by-product leaves, or until a further step uses it up, which is assumed to take a second. An H atom that splits off an arriving molecule on a metal is assumed not to return. The layer is one packing in a small periodic cell, on an ideal slab, and a missing molecule repeats in every cell. A real layer has a range of gaps, and boundaries and dirt, and can spread aside to make room. A co-reactant can also change it, as by hydrolysing a silane's remaining ligands. So these numbers don't say whether a real film grows. No barrier in a layer has been checked against a measurement. Forty cases on layers were searched again, from another seed and with twice the effort. In r²SCAN+rVV10, 76 bound states moved by 0.06 eV on average (5% of the binding), and three were lower by 0.2 to 0.9 eV. 126 reactions' tops moved by 0.15 eV (13% of their mean distance from the gas's level): 12 were lower by 0.2 to 1.3 eV, and 14 higher by 0.2 to 1.0. So the fastest rate at 250 °C moved over a hundredfold on 17 of 75 faces. Both searches share their potentials and their rules for sites, and can miss the same path. These are calculated steps on ideal slabs, and no forecast of whether or where a film grows, even where the methods agree. A rule that we built on such steps called 22 of 50 published cases of selective deposition rightly (44%), where always saying “no selectivity” gets 25."], "members": [{"member": "amorphous Al₂O₃ with 7.2 OH per nm²", "r²SCAN+rVV10": -0.86, "rev-vdW-DF2": -0.73, "optB88-vdW": -1.11, "HSE06-D3(BJ)": -0.95}, {"member": "bare Mo(110)", "r²SCAN+rVV10": -5.44, "rev-vdW-DF2": -4.85, "optB88-vdW": -5.1}, {"member": "bare TiN(100)", "note": "It binds more strongly beyond a barrier to its entry.", "r²SCAN+rVV10": -0.91, "rev-vdW-DF2": -0.76, "optB88-vdW": -1.13}, {"member": "bare W(110)", "r²SCAN+rVV10": -4.92, "rev-vdW-DF2": -4.32, "optB88-vdW": -4.53}], "agreement": {"margin": 0.1, "all methods": {"on_each_member's_sign": {"agree": 4, "disagree": 0}, "on_each_pair's_order": {"agree": 5, "disagree": 0, "too_close_to_tell": 1}}, "rev-vdW-DF2 against r²SCAN+rVV10": {"on_each_member's_sign": {"agree": 4, "disagree": 0}, "on_each_pair's_order": {"agree": 5, "disagree": 0, "too_close_to_tell": 1}, "mean_difference": 0.368, "mean_absolute_difference_as_percent_of_the_mean_size": 12.1, "mean_absolute_difference_in_changes_between_members_as_percent_of_their_mean_size": 10.4}, "optB88-vdW against r²SCAN+rVV10": {"on_each_member's_sign": {"agree": 4, "disagree": 0}, "on_each_pair's_order": {"agree": 5, "disagree": 0, "too_close_to_tell": 1}, "mean_difference": 0.065, "mean_absolute_difference_as_percent_of_the_mean_size": 9.9, "mean_absolute_difference_in_changes_between_members_as_percent_of_their_mean_size": 14.0}}}, {"quantity": "the energy of the fastest reaction's top on the layer with one molecule missing, from the reactants, in eV", "methods_and_checks": ["Plane-wave PAW DFT on slabs in the DFT code. Learned potentials proposed the structures, r²SCAN+rVV10 converged them, and any other method is a single point on those. Energies have no zero-point terms. Each member has the fastest of its searched reactions, by transition-state theory at 250 °C and 10 Pa, so the sort can change along the series. A product can fall back until its by-product leaves, or until a further step uses it up, which is assumed to take a second. An H atom that splits off an arriving molecule on a metal is assumed not to return. The layer is one packing in a small periodic cell, on an ideal slab, and a missing molecule repeats in every cell. A real layer has a range of gaps, and boundaries and dirt, and can spread aside to make room. A co-reactant can also change it, as by hydrolysing a silane's remaining ligands. So these numbers don't say whether a real film grows. No barrier in a layer has been checked against a measurement. Forty cases on layers were searched again, from another seed and with twice the effort. In r²SCAN+rVV10, 76 bound states moved by 0.06 eV on average (5% of the binding), and three were lower by 0.2 to 0.9 eV. 126 reactions' tops moved by 0.15 eV (13% of their mean distance from the gas's level): 12 were lower by 0.2 to 1.3 eV, and 14 higher by 0.2 to 1.0. So the fastest rate at 250 °C moved over a hundredfold on 17 of 75 faces. Both searches share their potentials and their rules for sites, and can miss the same path. These are calculated steps on ideal slabs, and no forecast of whether or where a film grows, even where the methods agree. A rule that we built on such steps called 22 of 50 published cases of selective deposition rightly (44%), where always saying “no selectivity” gets 25."], "members": [{"member": "amorphous Al₂O₃ with 7.2 OH per nm²", "note": "[C₆H₅N]H* + MoO₂(acac)₂ → [C₆H₅N]MoO₂(acac)* + Hacac, where the inhibitor's group is in square brackets. Somewhere on its path other bonds changed too, or an inhibitor was pushed up.", "r²SCAN+rVV10": 0.73, "rev-vdW-DF2": 0.98, "optB88-vdW": 0.48, "HSE06-D3(BJ)": 0.89}, {"member": "bare Mo(110)", "note": "MoO₂(acac)₂ → C₁₀H₁₃MoO₆* + H*, by C–H scission.", "r²SCAN+rVV10": -4.42, "rev-vdW-DF2": -3.79, "optB88-vdW": -3.87}, {"member": "bare TiN(100)", "note": "[C₆H₅N]H* + MoO₂(acac)₂ → [C₆H₅N]MoO₂(acac)* + Hacac, where the inhibitor's group is in square brackets. Its top is a constrained structure, and no saddle.", "r²SCAN+rVV10": -0.5, "rev-vdW-DF2": -0.15, "optB88-vdW": -0.56}, {"member": "bare W(110)", "note": "MoO₂(acac)₂ → C₁₀H₁₃MoO₆* + H*, by C–H scission.", "r²SCAN+rVV10": -4.11, "rev-vdW-DF2": -3.4, "optB88-vdW": -3.5}], "agreement": {"margin": 0.1, "all methods": {"on_each_member's_sign": {"agree": 4, "disagree": 0}, "on_each_pair's_order": {"agree": 6, "disagree": 0}}, "rev-vdW-DF2 against r²SCAN+rVV10": {"on_each_member's_sign": {"agree": 4, "disagree": 0}, "on_each_pair's_order": {"agree": 6, "disagree": 0}, "mean_difference": 0.485, "mean_absolute_difference_as_percent_of_the_mean_size": 19.9, "mean_absolute_difference_in_changes_between_members_as_percent_of_their_mean_size": 8.7}, "optB88-vdW against r²SCAN+rVV10": {"on_each_member's_sign": {"agree": 4, "disagree": 0}, "on_each_pair's_order": {"agree": 6, "disagree": 0}, "mean_difference": 0.213, "mean_absolute_difference_as_percent_of_the_mean_size": 15.1, "mean_absolute_difference_in_changes_between_members_as_percent_of_their_mean_size": 16.7}}}]}